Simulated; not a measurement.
{"formula": "Tl4NpTe4", "space_group": "C2/m", "property": "effective masses", "method": {"name": "r²SCAN+rVV10 without spin–orbit coupling or phonons, as the bare bands' conductivity masses, averaged over each edge's carriers at 300 K", "program": "The DFT code and BoltzTraP2 26.3.1", "known_error": "We have no test on magnets or on bands as narrow as its electrons', whose masses depend strongly on the functional, and whose real carriers often hop as small polarons."}, "notes": ["A carrier's mass is the harmonic mean over directions.", "The distance to the next band is the least at one k-point, among the states within 0.1 eV of the edge.", "The masses are averaged over magnetic domains.", "The moments are held in their order, which a real crystal may have lost at 300 K. Another order, even of nearly the same energy, can halve or double a heavy mass.", "In reality an actinide's 5f bands are much changed by spin–orbit coupling and by correlation, which are left out, so the figures for any edge that is made of them are only a rough guide.", "The remaining notes are on the crystal's structure and ground state.", "A partly filled 5f shell has several states in r²SCAN, and a calculation can end in one that is up to 0.1 eV per atom above the lowest, with another gap and another ranking of the magnetic orders.", "The ground state's moments on neptunium are the spins alone, without the orbital moments that spin–orbit coupling brings. The real moments on neptunium, and their order, may be quite different, or they may vanish.", "With moments on an open 5f shell, the gap in r²SCAN+rVV10 was typically one to two thirds of HSE06's in our tests, both without spin–orbit coupling, which may narrow them.", "r²SCAN+rVV10 can choose the wrong magnetic order, or give one to a crystal that really has none."], "caution": "Some of these results are doubtful; see the notes after them.", "values": {"electron_mass_mₑ": 4.1, "electron_masses_by_direction_mₑ": {"at 22° from [101]": 3.1, "along b": 3.5, "at 3° from [10−1]": 7.9}, "electron_density_of_states_mass_mₑ": 5.3, "effective_density_of_conduction_states_at_300_K_per_cm3": 3.1e+20, "distance_to_the_next_conduction_band_of_its_spin_eV": 0.02, "hole_mass_mₑ": 0.73, "hole_masses_by_direction_mₑ": {"along b": 0.46, "at 6° from a": 0.6, "at 6° from the normal to the ab plane": 3.4}, "hole_density_of_states_mass_mₑ": 0.92, "effective_density_of_valence_states_at_300_K_per_cm3": 2.2e+19, "distance_to_the_next_valence_band_of_its_spin_eV": 0.13}, "structure": {"cell": {"a": 14.787, "b": 4.533, "c": 10.919, "beta": 119.9}, "sites": [["Tl", "4i", 0.1869, 0, 0.7516], ["Tl", "4i", 0.4266, 0, 0.5967], ["Np", "2a", 0, 0, 0], ["Te", "4i", 0.1728, 0, 0.3042], ["Te", "4i", 0.3876, 0, 0.0635]], "relaxed_in": "r²SCAN+rVV10", "starting_structure": "a guess, made by putting other elements into a known structure and scaling its cell"}, "ground_state": {"method": "r²SCAN+rVV10", "program": "dft", "energy_above_hull_meV_per_atom": 31, "magnetic_order": "antiferromagnetic", "kind_of_order_is_decided_in_this_method": false}, "notes_on_the_results": {"notes": ["The gap of these bands, 0.55 eV, is well under HSE06's, 0.95, so their edges may be other states than the real ones, or have other shapes.", "The magnetic cell is twice as large as the crystal's primitive cell. That folds the bands, so the next band can be the same one, brought from another wavevector.", "The remaining notes are on the crystal's structure and ground state.", "The magnetic order is undecided, since the states that were compared may fill their orbitals differently.", "An earlier run with moments ended about 16 meV per atom below the ground state that is given, in a state of the electrons that the final runs didn't find again. So the crystal's energy is probably too high by about that, and the differences between its magnetic orders are in doubt.", "The ground state's band edges weren't searched for again with spin–orbit coupling, so its gap with that may be too wide."]}, "run_times": {"this_property": ["r²SCAN+rVV10 single point with band energies, 5 runs (18 atoms, 80 k-points, spin-polarised): from 5.3 min (bands at 50 k-points) to 9.8 min (bands at 266 k-points) on 16 vCPUs (Intel Xeon), summing to 41 min.", "BoltzTraP2, band interpolation and Boltzmann transport (18 atoms, 14 bands, 580 irreducible k-points): 7 s on 4 vCPUs (AMD EPYC).", "Together these used 11 vCPU-hours."]}}